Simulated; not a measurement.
{"subject": "Diffusion of F along the coincidence interface of W(001) with TiN(001)", "series": ["Solutes and the host's own atoms diffusing along the coincidence interface of W(001) with TiN(001), in which the moving element changes", "Diffusion of F along interfaces of W (bcc), in which the liner or cap changes"], "method": "Plane-wave PAW r²SCAN, at a cutoff of 570 eV, with no spin–orbit coupling, zero-point energy, tunnelling or entropy. The periodic cell has 143 sites and one defect, 9.0 Å from its images. Its size is fixed, as are the atoms at its second interface, 14.6 Å away through the W and 8.7 Å on the other side. The perfect crystal's cell has 128 sites, and meshes that are about as dense. A learned potential proposed the defect's forms and the hops between them, some of several atoms at once, from 4.5 Å into the W, where heights are negative, to 1.0 Å beyond the interface. The guest wasn't tried on the sites of the TiN or inside that, where it may lie lower. An optimiser of ours then relaxed on r²SCAN's forces the forms that might be lowest, and the forms and saddles of the lowest routes, aiming at 0.03 eV/Å, on 5 k-points and with a Gaussian smearing of 0.25 eV. Those runs had no spin. It passed by those of the host's hops that the potential, corrected by the case's DFT results, put about 0.3 eV or more under their route's top. For some lesser hop it found only a path that stays under the route's top, and no saddle. Hops in which atoms pass from site to site in a ring round the cell were left out. Each relaxed hop was traced from end to end, in steps that move no atom by more than about 1 Å, so a short one may have no points but its ends and its top. No frequencies were calculated. Each energy is a single point on 30 k-points, with a search for lower electronic states, extrapolated from a smearing of 0.15 eV. There the program solves a few k-points and interpolates to the rest, and the search's trials take a coarser mesh. The other methods are such single points on r²SCAN's deciding structures, on 30 k-points, scaled to their own volume of W: PBEsol (510 eV, lengths × 0.9952) and RPBE (510 eV, lengths × 1.0091). Lengths, charges and moments are r²SCAN's. A route is a chain of hops that carries F on without end, at least partly along the named direction, and its migration barrier is its highest point over that defect's lowest form. A guest and its vacancy or extra atom travel together, within about half the cell's width, so routes on which they part are left out. Each activation energy counts from the lowest state in its own cell, so where the interface binds the mover it can have a higher one than the crystal and still carry more. An activation energy adds the cost of forming that defect from the lowest state of F in the same cell, with the host's atoms taken from or given to the perfect crystal.", "known_errors": "In random cases without a gap, a second search, twice as hard and on another potential, changed the easiest direction's value by 0.03 eV on average (2% of the mean value), and by over 0.1 eV in 4 of 32, and the other direction's by 0.02 eV on average (1% of the mean value), and by over 0.1 eV in 3 of 32. In tests, mostly of metals' grain boundaries, a new search in a cell of about twice the area changed the easiest direction's value by 0.15 eV on average (8% of the mean value), and by over 0.1 eV in 7 of 12, and the other direction's by 0.13 eV on average (6% of the mean value), and by over 0.1 eV in 3 of 11. One ordered boundary or interface at 0 K isn't a real one, which is more disordered and has many routes.", "lab_check": "This sort missed its lab check, of activation energies along wires' interfaces. Differences between liners or caps were off by 0.39 eV, or 128% of their measured size. Real liners and caps are often amorphous, and ours are crystals.", "clean_interface": {"method": "r²SCAN", "surface_cells_of_wire_and_partner": [8, 9], "angle_between_their_shortest_lattice_vectors_deg": 45.0, "wire_strain_percent": 0, "partner_principal_strains_percent": [-0.2, -0.2], "wire_thickness_A": 14.6, "partner_thickness_A": 8.7, "wire_atoms_in_a_full_layer": 8, "wire_atoms_added_at_the_interface": -1, "wires_outer_layers": [{"atoms": 7, "spacing_from_the_partners_first_layer_A": 2.14}], "pairs_across_the_interface": {"W-N": {"shortest_A": 2.17, "within_2.8_A": {"pairs_per_nm2": 8.7, "mean_A": 2.23}}, "W-Ti": {"shortest_A": 2.57, "within_3.86_A": {"pairs_per_nm2": 39.8, "mean_A": 3.21}}}, "work_of_separation_J_m2": 2.54, "parted_face": "The faces keep the interface's own arrangement or number of atoms, so they aren't both perfect.", "work_of_adhesion_against_a_perfect_face_J_m2": 2.47, "work_of_parting_one_layer_within_the_wire_J_m2": 5.62, "found_by": "learned potentials' searches over translations and the number of the wire's atoms, with the lowest forms relaxed in r²SCAN. The orientation and termination were chosen, and the interface was kept sharp."}, "in_the_perfect_crystal": [{"defect": "F on a site", "searched": {"PET-MAD": {"starts": 5, "forms": 2}, "r²SCAN": {"forms": 1}}, "forms": [{"form": "A", "F": {"neighbours_A": {"W": [2.19, 2.33, 2.34, 2.34, 2.35]}, "next_atom_beyond_those_A": 3.35, "Voronoi_volume_A3": 14.9, "from_the_nearest_W_site_A": 1.06, "Bader_charge_e": -0.79}, "over_the_lowest_form_eV": {"r²SCAN": 0.0}}], "lowest_form_over_the_lowest_state_of_F_here_eV": {"r²SCAN": 0.0, "PBEsol": 0.0, "RPBE": 0.0}}, {"defect": "F in place of W, with one W vacancy", "not_calculated": "The learned potential put this defect's forms, and any routes that it found, over 1 eV above another's."}, {"defect": "F as an interstitial", "searched": {"PET-MAD": {"starts": 22, "forms": 2, "paths": 70}, "r²SCAN": {"forms": 1, "paths": 5, "further_tops_looked_at": 5}}, "forms": [{"form": "A", "F": {"neighbours_A": {"W": [2.01, 2.01, 2.02, 2.02]}, "next_atom_beyond_those_A": 2.9, "Voronoi_volume_A3": 10.8, "Bader_charge_e": -0.84}, "over_the_lowest_form_eV": {"r²SCAN": 0.0}}], "lowest_form_over_the_lowest_state_of_F_here_eV": {"r²SCAN": 0.59, "PBEsol": 0.68, "RPBE": 0.81}, "main_hops": [{"hop": 1, "between_forms": ["A", "A"], "atoms_that_move_A": [["F", 1.12]], "F_at_the_top": {"neighbours_A": {"W": [1.97, 1.97, 2.04, 2.37, 2.37]}, "next_atom_beyond_those_A": 2.8, "Voronoi_volume_A3": 10.9, "Bader_charge_e": -0.85}, "top_over_its_two_ends_eV": {"r²SCAN": [0.37, 0.37]}, "top_over_the_lowest_form_eV": {"r²SCAN": 0.37}}], "lowest_route_in_any_direction": {"hops_in_a_repeat": 4, "repeat_A": 3.17, "highest_hop": 1, "migration_barrier_eV": {"r²SCAN": 0.37, "PBEsol": 0.36, "RPBE": 0.33}}}], "at_the_interface": [{"defect": "F on a site", "searched": {"PET-MAD": {"starts": 39, "forms": 25}, "r²SCAN": {"forms": 1}}, "forms": [{"form": "A", "F": {"height_A": -1.25, "neighbours_A": {"W": [2.07, 2.07], "N": [2.41]}, "next_atom_beyond_those_A": 2.93, "Voronoi_volume_A3": 17.7, "from_the_nearest_W_site_A": 1.22, "Bader_charge_e": -0.78}, "over_the_lowest_form_eV": {"r²SCAN": 0.0}}], "lowest_form_over_the_lowest_state_of_F_here_eV": {"r²SCAN": 0.04, "PBEsol": 0.15, "RPBE": 0.0}}, {"defect": "F in place of W, with one W vacancy", "searched": {"PET-MAD": {"starts": 292, "forms": 295, "paths": 398}, "r²SCAN": {"forms": 42, "paths": 5, "further_tops_looked_at": 6}}, "forms": [{"form": "A", "F": {"height_A": -1.05, "neighbours_A": {"W": [2.08, 2.31], "Ti": [2.4, 2.71], "N": [2.48, 2.81]}, "next_atom_beyond_those_A": 3.36, "Voronoi_volume_A3": 17.5, "from_the_nearest_W_site_A": 1.48, "Bader_charge_e": -0.81}, "emptiest_W_site_before_it_was_emptied": {"height_A": -1.05, "neighbours_A": {"N": [2.38, 2.9], "W": [2.61, 2.72, 2.77, 2.79, 3.05, 3.11], "Ti": [2.62, 2.67]}, "next_atom_beyond_those_A": 3.16, "Voronoi_volume_A3": 15.7}, "nearest_atom_to_that_site_now_A": 1.57, "F_to_that_A": 1.57, "over_the_lowest_form_eV": {"r²SCAN": 0.0}}, {"form": "B", "F": {"height_A": -1.05, "neighbours_A": {"W": [2.08, 2.3], "Ti": [2.42, 2.7], "N": [2.49, 2.81]}, "next_atom_beyond_those_A": 3.37, "Voronoi_volume_A3": 17.5, "from_the_nearest_W_site_A": 1.47, "Bader_charge_e": -0.81}, "emptiest_W_site_before_it_was_emptied": {"height_A": -1.05, "neighbours_A": {"N": [2.39, 2.9], "W": [2.61, 2.72, 2.77, 2.78, 3.05, 3.11], "Ti": [2.61, 2.68]}, "next_atom_beyond_those_A": 3.16, "Voronoi_volume_A3": 15.7}, "nearest_atom_to_that_site_now_A": 1.58, "F_to_that_A": 1.58, "over_the_lowest_form_eV": {"r²SCAN": 0.01}}, {"form": "C", "F": {"height_A": -1.1, "neighbours_A": {"W": [2.07, 2.3], "N": [2.47], "Ti": [2.5]}, "next_atom_beyond_those_A": 2.76, "Voronoi_volume_A3": 17.6, "from_the_nearest_W_site_A": 1.75, "Bader_charge_e": -0.8}, "emptiest_W_site_before_it_was_emptied": {"height_A": -1.08, "neighbours_A": {"N": [2.17], "W": [2.55, 2.55], "Ti": [2.57]}, "next_atom_beyond_those_A": 2.88, "Voronoi_volume_A3": 16.2}, "nearest_atom_to_that_site_now_A": 2.25, "F_to_that_A": 2.85, "over_the_lowest_form_eV": {"r²SCAN": 0.06}}, {"form": "D", "F": {"height_A": -0.77, "neighbours_A": {"Ti": [2.01], "W": [2.03, 2.2]}, "next_atom_beyond_those_A": 2.62, "Voronoi_volume_A3": 17.6, "from_the_nearest_W_site_A": 1.87, "Bader_charge_e": -0.78}, "emptiest_W_site_before_it_was_emptied": {"height_A": -1.08, "neighbours_A": {"N": [2.17], "W": [2.55, 2.55], "Ti": [2.57]}, "next_atom_beyond_those_A": 2.88, "Voronoi_volume_A3": 16.2}, "nearest_atom_to_that_site_now_A": 2.18, "F_to_that_A": 2.18, "over_the_lowest_form_eV": {"r²SCAN": 0.11}}, {"form": "E", "F": {"height_A": -0.88, "neighbours_A": {"Ti": [2.07], "W": [2.19, 2.25]}, "next_atom_beyond_those_A": 2.57, "Voronoi_volume_A3": 15.6, "from_the_nearest_W_site_A": 1.43, "Bader_charge_e": -0.8}, "emptiest_W_site_before_it_was_emptied": {"height_A": -1.08, "neighbours_A": {"N": [2.17]}, "next_atom_beyond_those_A": 2.62, "Voronoi_volume_A3": 16.6}, "nearest_atom_to_that_site_now_A": 2.28, "F_to_that_A": 3.9, "over_the_lowest_form_eV": {"r²SCAN": 1.44}}, {"form": "F", "F": {"height_A": -0.95, "neighbours_A": {"Ti": [2.12], "W": [2.22, 2.29, 2.46], "N": [2.62, 2.66]}, "next_atom_beyond_those_A": 3.04, "Voronoi_volume_A3": 15.2, "from_the_nearest_W_site_A": 2.3, "Bader_charge_e": -0.82}, "emptiest_W_site_before_it_was_emptied": {"height_A": -1.08, "neighbours_A": {"N": [2.17], "W": [2.55, 2.55], "Ti": [2.57]}, "next_atom_beyond_those_A": 2.88, "Voronoi_volume_A3": 16.2}, "nearest_atom_to_that_site_now_A": 2.23, "F_to_that_A": 3.57, "host_atoms_well_off_their_sites": 1, "over_the_lowest_form_eV": {"r²SCAN": 2.23}}, {"form": "G", "F": {"height_A": -0.91, "neighbours_A": {"Ti": [2.1], "W": [2.15, 2.18]}, "next_atom_beyond_those_A": 2.57, "Voronoi_volume_A3": 18.5, "from_the_nearest_W_site_A": 1.43, "Bader_charge_e": -0.79}, "emptiest_W_site_before_it_was_emptied": {"height_A": -2.53, "neighbours_A": {"W": [2.68, 2.74, 2.76, 2.76, 2.78, 2.78, 2.78, 2.79, 3.17, 3.17, 3.18, 3.19, 3.19]}, "next_atom_beyond_those_A": 3.78, "Voronoi_volume_A3": 16.5}, "nearest_atom_to_that_site_now_A": 2.56, "F_to_that_A": 2.56, "over_the_lowest_form_eV": {"r²SCAN": 2.92}}], "lowest_form_over_the_lowest_state_of_F_here_eV": {"r²SCAN": 0.61, "PBEsol": 0.92, "RPBE": 0.45}, "main_hops": [{"hop": 1, "between_forms": ["F", "D"], "atoms_that_move_A": [["F", 2.81], ["W", 1.77]], "F_at_the_top": {"height_A": -0.93, "neighbours_A": {"Ti": [2.1], "W": [2.22, 2.29, 2.38], "N": [2.61]}, "next_atom_beyond_those_A": 2.73, "Voronoi_volume_A3": 14.7, "Bader_charge_e": -0.82}, "top_over_its_two_ends_eV": {"r²SCAN": [0.3, 2.42]}, "top_over_the_lowest_form_eV": {"r²SCAN": 2.53}}, {"hop": 2, "between_forms": ["G", "one that isn't listed"], "atoms_that_move_A": [["W", 3.11]], "W_at_the_top": {"height_A": -1.58, "neighbours_A": {"F": [2.17], "W": [2.5, 2.67, 2.7, 2.75, 2.92], "Ti": [2.75]}, "next_atom_beyond_those_A": 3.1, "Voronoi_volume_A3": 18.0, "Bader_charge_e": 0.03}, "top_over_the_lowest_form_eV": {"r²SCAN": 3.54}}, {"hop": 3, "between_forms": ["G", "E"], "atoms_that_move_A": [["W", 3.07]], "W_at_the_top": {"height_A": -1.56, "neighbours_A": {"W": [2.53, 2.65, 2.69, 2.71], "Ti": [2.72]}, "next_atom_beyond_those_A": 3.01, "Voronoi_volume_A3": 19.9, "Bader_charge_e": -0.21}, "top_over_its_two_ends_eV": {"r²SCAN": [0.62, 2.1]}, "top_over_the_lowest_form_eV": {"r²SCAN": 3.54}}], "lowest_route_along_[010]": {"hops_in_a_repeat": 11, "repeat_A": {"[010]": 6.34, "[-100]": 6.34}, "highest_hop": 3, "migration_barrier_eV": {"r²SCAN": 3.54, "PBEsol": 3.48, "RPBE": 3.32}}, "lowest_route_along_[-100]": {"hops_in_a_repeat": 11, "repeat_A": {"[010]": 6.34, "[-100]": 6.34}, "highest_hop": 3, "migration_barrier_eV": {"r²SCAN": 3.54, "PBEsol": 3.48, "RPBE": 3.32}}}, {"defect": "F as an interstitial", "searched": {"PET-MAD": {"starts": 224, "forms": 44, "paths": 106}, "r²SCAN": {"forms": 10, "paths": 11, "further_tops_looked_at": 15}}, "forms": [{"form": "A", "F": {"height_A": -0.97, "neighbours_A": {"Ti": [2.11], "W": [2.26, 2.39, 2.39], "N": [2.54]}, "next_atom_beyond_those_A": 2.93, "Voronoi_volume_A3": 15.0, "Bader_charge_e": -0.81}, "over_the_lowest_form_eV": {"r²SCAN": 0.0}}, {"form": "B", "F": {"height_A": -0.69, "neighbours_A": {"Ti": [2.02], "W": [2.08, 2.15]}, "next_atom_beyond_those_A": 2.42, "Voronoi_volume_A3": 12.3, "Bader_charge_e": -0.82}, "over_the_lowest_form_eV": {"r²SCAN": 1.54}}, {"form": "C", "F": {"height_A": -0.59, "neighbours_A": {"Ti": [1.97], "W": [2.09, 2.1]}, "next_atom_beyond_those_A": 2.41, "Voronoi_volume_A3": 12.2, "Bader_charge_e": -0.81}, "over_the_lowest_form_eV": {"r²SCAN": 1.55}}, {"form": "D", "F": {"height_A": -0.69, "neighbours_A": {"Ti": [2.02], "W": [2.11, 2.12, 2.31, 2.64], "N": [2.48, 2.55]}, "next_atom_beyond_those_A": 2.97, "Voronoi_volume_A3": 12.0, "Bader_charge_e": -0.83}, "over_the_lowest_form_eV": {"r²SCAN": 1.73}}, {"form": "E", "F": {"height_A": -0.69, "neighbours_A": {"Ti": [2.02], "W": [2.11, 2.12, 2.3, 2.66], "N": [2.47, 2.56]}, "next_atom_beyond_those_A": 2.96, "Voronoi_volume_A3": 12.0, "Bader_charge_e": -0.83}, "over_the_lowest_form_eV": {"r²SCAN": 1.75}}, {"form": "F", "F": {"height_A": -0.9, "neighbours_A": {"W": [2.16, 2.21, 2.32, 2.47], "Ti": [2.26], "N": [2.48]}, "next_atom_beyond_those_A": 2.8, "Voronoi_volume_A3": 13.2, "Bader_charge_e": -0.82}, "atoms_between_sites": ["F", "W"], "host_atoms_well_off_their_sites": 1, "over_the_lowest_form_eV": {"r²SCAN": 1.8}}, {"form": "G", "F": {"height_A": -0.94, "neighbours_A": {"W": [2.18, 2.23, 2.34, 2.4], "Ti": [2.32], "N": [2.49]}, "next_atom_beyond_those_A": 2.8, "Voronoi_volume_A3": 13.3, "Bader_charge_e": -0.82}, "atoms_between_sites": ["F", "W"], "host_atoms_well_off_their_sites": 1, "over_the_lowest_form_eV": {"r²SCAN": 1.83}}], "lowest_form_over_the_lowest_state_of_F_here_eV": {"r²SCAN": 0.0, "PBEsol": 0.0, "RPBE": 0.13}, "main_hops": [{"hop": 1, "between_forms": ["E", "A"], "atoms_that_move_A": [["F", 2.23]], "F_at_the_top": {"height_A": -0.7, "neighbours_A": {"W": [2.07, 2.18, 2.53, 2.57], "Ti": [2.11], "N": [2.37, 2.42]}, "next_atom_beyond_those_A": 2.73, "Voronoi_volume_A3": 12.8, "Bader_charge_e": -0.83}, "top_over_its_two_ends_eV": {"r²SCAN": [0.25, 2.0]}, "top_over_the_lowest_form_eV": {"r²SCAN": 2.0}}, {"hop": 2, "between_forms": ["D", "G"], "atoms_that_move_A": [["F", 1.35], ["W", 1.31]], "F_at_the_top": {"height_A": -0.71, "neighbours_A": {"Ti": [2.05], "W": [2.12, 2.13, 2.26], "N": [2.44]}, "next_atom_beyond_those_A": 2.6, "Voronoi_volume_A3": 12.2, "Bader_charge_e": -0.82}, "top_over_its_two_ends_eV": {"r²SCAN": [0.44, 0.34]}, "top_over_the_lowest_form_eV": {"r²SCAN": 2.17}}, {"hop": 3, "between_forms": ["G", "B"], "atoms_that_move_A": [["F", 2.39], ["W", 1.38]], "F_at_the_top": {"height_A": -0.72, "neighbours_A": {"W": [2.09, 2.09, 2.25], "N": [2.25], "Ti": [2.34]}, "next_atom_beyond_those_A": 2.72, "Voronoi_volume_A3": 11.9, "Bader_charge_e": -0.81}, "top_over_its_two_ends_eV": {"r²SCAN": [0.38, 0.67]}, "top_over_the_lowest_form_eV": {"r²SCAN": 2.21}}, {"hop": 4, "between_forms": ["C", "F"], "atoms_that_move_A": [["F", 2.26], ["W", 0.97]], "F_at_the_top": {"height_A": -0.68, "neighbours_A": {"W": [2.09, 2.09, 2.42], "N": [2.25], "Ti": [2.26]}, "next_atom_beyond_those_A": 2.73, "Voronoi_volume_A3": 12.0, "Bader_charge_e": -0.82}, "top_over_its_two_ends_eV": {"r²SCAN": [0.66, 0.41]}, "top_over_the_lowest_form_eV": {"r²SCAN": 2.21}}], "lowest_route_along_[010]": {"hops_in_a_repeat": 7, "repeat_A": {"[010]": 6.34, "[-100]": 6.34}, "highest_hop": 4, "migration_barrier_eV": {"r²SCAN": 2.21, "PBEsol": 2.11, "RPBE": 2.08}}, "lowest_route_along_[-100]": {"hops_in_a_repeat": 7, "repeat_A": {"[010]": 6.34, "[-100]": 6.34}, "highest_hop": 4, "migration_barrier_eV": {"r²SCAN": 2.21, "PBEsol": 2.11, "RPBE": 2.08}}}], "result": {"in the perfect crystal": {"carried_in_r²SCAN_by": "F as an interstitial", "activation_energy_eV": {"r²SCAN": 0.96, "PBEsol": 1.04, "RPBE": 1.14}}, "along [010]": {"carried_in_r²SCAN_by": "F as an interstitial", "activation_energy_eV": {"r²SCAN": 2.21, "PBEsol": 2.11, "RPBE": 2.21}}, "along [-100]": {"carried_in_r²SCAN_by": "F as an interstitial", "activation_energy_eV": {"r²SCAN": 2.21, "PBEsol": 2.11, "RPBE": 2.21}}, "segregation_energy_eV_negative_if_bound": {"r²SCAN": -5.18, "PBEsol": -4.89, "RPBE": -4.84}, "easiest_top_over_the_lowest_state_in_the_perfect_crystal_eV": {"r²SCAN": -2.96, "PBEsol": -2.78, "RPBE": -2.64}, "easiest_direction_less_the_perfect_crystal_eV": {"r²SCAN": 1.26, "PBEsol": 1.06, "RPBE": 1.07}, "agreement": "The methods agree on the sign. In r²SCAN, PBEsol and RPBE the activation energy is higher along the interface. They span 0.20 eV, or 16% of the largest.", "with_the_segregation_energy_counted": {"about": "That difference plus the segregation energy is the change in the activation energy of the flux of F, while it's dilute and in equilibrium with the perfect crystal. A strongly bound one soon fills its sites, and then gains less.", "easiest_direction_less_the_perfect_crystal_eV": {"r²SCAN": -3.92, "PBEsol": -3.82, "RPBE": -3.78}, "agreement": "The methods agree on the sign. In r²SCAN, PBEsol and RPBE that flux has a lower activation energy along the interface. They span 0.14 eV, or 4% of the largest."}, "log10_rates": {"about": "The common logarithm of (kT/h) exp(−E/kT), per second, with that activation energy as E. The prefactor is assumed, and entropies and correlation are left out, so it may be off by a few powers of ten.", "at_100_C": {"easiest direction": {"r²SCAN": -17.0, "PBEsol": -15.6, "RPBE": -17.0, "spread": 1.4}, "perfect crystal": {"r²SCAN": -0.1, "PBEsol": -1.2, "RPBE": -2.5, "spread": 2.4}}, "at_400_C": {"easiest direction": {"r²SCAN": -3.4, "PBEsol": -2.7, "RPBE": -3.4, "spread": 0.7}, "perfect crystal": {"r²SCAN": 6.0, "PBEsol": 5.4, "RPBE": 4.6, "spread": 1.4}}}}, "structures": {"of": "F as an interstitial, at the interface, relaxed in r²SCAN", "cell_A": [[6.3378, 6.3378, 0.0], [-6.3378, 6.3378, 0.0], [-0.3245, -0.1591, 23.2528]], "interface_at_z_A": 11.63, "symbols": "W W W W W W W W Ti N Ti N Ti N Ti N Ti N Ti N Ti N Ti N Ti N W W W W W W W W W W W W W W W W W W W W W W W W W W W W W W W W W W W W W W W W W W W W W W W W W W W W W W W W W W W W W W W Ti N Ti N Ti N Ti N Ti N Ti N Ti N Ti N Ti N Ti N Ti N Ti N Ti N Ti N Ti N Ti N Ti N Ti N Ti N Ti N Ti N Ti N Ti N Ti N Ti N Ti N Ti N F", "lowest_form_A": [[5.82, -5.66, 21.23], [5.84, -2.35, 21.23], [2.57, -2.35, 21.23], [2.66, 0.99, 21.28], [9.19, -2.43, 21.35], [8.93, 0.67, 21.23], [5.76, 1.0, 21.26], [5.55, 3.93, 21.37], [6.41, -4.27, 19.05], [-0.03, -0.02, 19.1], [2.07, -0.14, 19.0], [2.14, -2.21, 19.09], [4.22, -2.2, 18.96], [4.22, -4.28, 18.87], [10.56, -0.16, 19.13], [4.22, 4.1, 19.36], [6.41, 4.2, 19.0], [6.3, 1.95, 19.12], [8.38, 2.06, 19.04], [8.47, -0.02, 19.1], [8.36, -2.13, 18.97], [2.14, 1.96, 19.13], [4.22, 2.05, 19.14], [4.22, -0.14, 18.91], [6.37, -0.15, 19.0], [6.3, -2.21, 19.07], [7.35, -3.94, 22.76], [7.35, -0.79, 22.74], [4.2, -0.77, 22.72], [4.2, 2.36, 22.9], [10.53, -0.75, 22.84], [4.2, -3.95, 22.72], [7.38, 2.4, 22.76], [1.04, -0.79, 22.75], [9.25, -2.2, 1.15], [9.26, 0.98, 1.13], [6.11, 0.95, 1.13], [6.11, 4.14, 1.15], [6.1, -5.36, 1.12], [6.09, -2.2, 1.12], [2.94, -2.2, 1.12], [2.92, 0.95, 1.14], [10.84, -0.61, 2.72], [4.51, -3.79, 2.67], [7.68, 2.55, 2.7], [1.34, -0.62, 2.7], [7.67, -3.79, 2.7], [7.67, -0.62, 2.69], [4.51, -0.62, 2.68], [4.5, 2.55, 2.73], [9.25, 0.97, 4.29], [2.92, -2.2, 4.27], [6.08, 4.13, 4.29], [6.08, -5.38, 4.28], [6.09, -2.2, 4.28], [6.09, 0.97, 4.28], [2.91, 0.96, 4.29], [9.26, -2.2, 4.28], [4.5, -3.79, 5.84], [4.5, -0.62, 5.84], [1.32, -0.62, 5.87], [7.67, -3.79, 5.86], [7.67, -0.62, 5.86], [7.66, 2.55, 5.87], [4.49, 2.55, 5.89], [10.82, -0.62, 5.89], [6.07, -2.2, 7.42], [6.08, 0.97, 7.43], [2.9, 0.96, 7.45], [9.23, -2.2, 7.44], [9.23, 0.97, 7.45], [2.91, -2.2, 7.42], [6.07, 4.13, 7.43], [6.08, -5.38, 7.43], [7.62, -0.6, 9.03], [7.64, 2.58, 9.07], [4.46, 2.54, 9.08], [10.8, -0.62, 9.08], [4.5, -3.78, 8.97], [4.5, -0.63, 8.96], [1.31, -0.64, 9.07], [7.62, -3.81, 9.03], [9.2, 1.11, 10.57], [3.23, -2.2, 10.52], [6.08, 4.13, 10.54], [5.97, -5.24, 10.54], [5.97, 0.83, 10.54], [2.86, 0.82, 10.57], [9.2, -2.2, 10.55], [6.4, 2.08, 12.79], [6.31, -0.06, 12.54], [8.4, -0.16, 12.73], [8.52, -2.21, 12.65], [4.3, 4.13, 12.82], [4.26, 2.06, 12.84], [4.25, -0.13, 12.67], [4.17, -2.2, 12.51], [6.3, -2.2, 12.67], [6.31, -4.36, 12.54], [2.06, 2.09, 12.73], [2.16, -0.02, 12.67], [2.05, -2.21, 12.79], [8.5, 1.94, 12.67], [4.25, -4.28, 12.67], [10.6, -0.13, 12.83], [0.07, -0.16, 12.79], [6.34, 4.13, 12.69], [6.33, -0.09, 14.76], [6.34, -2.2, 14.73], [8.48, -2.2, 14.84], [2.11, 2.03, 14.84], [4.21, 1.98, 14.8], [4.24, -0.11, 14.79], [4.21, -2.21, 14.73], [4.24, -4.31, 14.78], [6.34, -4.32, 14.75], [0.01, -0.08, 14.85], [2.16, -0.06, 14.79], [2.12, -2.2, 14.82], [8.49, 1.99, 14.79], [8.45, -0.1, 14.83], [10.55, -0.05, 14.79], [4.23, 4.13, 14.89], [6.34, 4.13, 14.86], [6.35, 2.01, 14.86], [6.32, -2.22, 16.85], [6.35, -4.31, 16.92], [2.14, 2.02, 16.99], [2.11, -0.09, 16.92], [4.23, -0.04, 16.95], [4.23, -2.2, 16.88], [4.24, -4.35, 16.96], [10.57, -0.11, 16.97], [-0.03, -0.06, 16.96], [6.34, 4.13, 16.95], [2.13, -2.22, 16.91], [8.44, 2.02, 16.92], [8.48, -0.06, 16.96], [8.45, -2.21, 16.93], [4.23, 4.12, 17.02], [4.23, 2.04, 16.99], [6.3, 2.01, 16.98], [6.34, -0.1, 16.9], [6.94, -2.2, 10.66]], "top_of_the_easiest_route_A": [[5.82, -5.66, 21.23], [5.84, -2.35, 21.23], [2.57, -2.35, 21.23], [2.66, 0.99, 21.28], [9.19, -2.43, 21.35], [8.93, 0.67, 21.23], [5.76, 1.0, 21.26], [5.55, 3.93, 21.37], [6.41, -4.27, 19.05], [-0.03, -0.02, 19.1], [2.07, -0.14, 19.0], [2.14, -2.21, 19.09], [4.22, -2.2, 18.96], [4.22, -4.28, 18.87], [10.56, -0.16, 19.13], [4.22, 4.1, 19.36], [6.41, 4.2, 19.0], [6.3, 1.95, 19.12], [8.38, 2.06, 19.04], [8.47, -0.02, 19.1], [8.36, -2.13, 18.97], [2.14, 1.96, 19.13], [4.22, 2.05, 19.14], [4.22, -0.14, 18.91], [6.37, -0.15, 19.0], [6.3, -2.21, 19.07], [7.36, -3.93, 22.76], [7.37, -0.78, 22.74], [4.22, -0.76, 22.71], [4.21, 2.37, 22.89], [10.55, -0.74, 22.83], [4.21, -3.94, 22.71], [7.4, 2.41, 22.76], [1.06, -0.78, 22.74], [9.28, -2.18, 1.14], [9.29, 1.0, 1.11], [6.14, 0.97, 1.12], [6.14, 4.16, 1.14], [6.13, -5.35, 1.11], [6.12, -2.19, 1.1], [2.97, -2.18, 1.1], [2.95, 0.97, 1.12], [10.88, -0.58, 2.7], [4.54, -3.76, 2.66], [7.72, 2.58, 2.68], [1.38, -0.59, 2.68], [7.71, -3.76, 2.68], [7.71, -0.59, 2.67], [4.54, -0.6, 2.66], [4.54, 2.58, 2.71], [9.3, 1.0, 4.26], [2.96, -2.17, 4.26], [6.14, 4.17, 4.27], [6.13, -5.34, 4.26], [6.14, -2.17, 4.26], [6.14, 1.0, 4.26], [2.96, 1.0, 4.27], [9.31, -2.17, 4.27], [4.56, -3.75, 5.82], [4.55, -0.58, 5.81], [1.38, -0.57, 5.85], [7.73, -3.75, 5.84], [7.73, -0.58, 5.81], [7.72, 2.6, 5.84], [4.55, 2.6, 5.85], [10.89, -0.58, 5.87], [6.14, -2.17, 7.39], [6.13, 1.03, 7.38], [2.98, 1.03, 7.43], [9.32, -2.15, 7.45], [9.32, 1.03, 7.42], [2.98, -2.16, 7.4], [6.14, 4.18, 7.41], [6.14, -5.32, 7.41], [7.67, -0.53, 8.9], [7.71, 2.62, 9.03], [4.59, 2.59, 8.99], [10.88, -0.54, 9.07], [4.58, -3.72, 9.0], [4.59, -0.59, 8.93], [1.38, -0.57, 9.01], [7.71, -3.69, 9.03], [9.21, 1.16, 10.58], [3.28, -2.09, 10.55], [6.3, 4.25, 10.5], [6.14, -5.14, 10.53], [6.17, 0.67, 10.55], [2.96, 0.77, 10.51], [9.0, -1.79, 10.6], [6.32, 2.05, 12.82], [6.29, -0.07, 12.58], [8.37, -0.13, 12.76], [8.45, -2.21, 12.62], [4.24, 4.08, 12.88], [4.22, 2.0, 12.98], [4.22, -0.12, 12.71], [4.14, -2.2, 12.53], [6.3, -2.22, 12.59], [6.29, -4.39, 12.56], [2.01, 2.02, 12.74], [2.12, -0.07, 12.71], [2.01, -2.28, 12.8], [8.48, 1.94, 12.68], [4.24, -4.3, 12.68], [10.57, -0.16, 12.84], [-0.02, -0.19, 12.81], [6.3, 4.1, 12.67], [6.31, -0.1, 14.77], [6.31, -2.22, 14.7], [8.42, -2.21, 14.81], [2.08, 2.01, 14.84], [4.17, 1.96, 14.89], [4.21, -0.13, 14.81], [4.2, -2.22, 14.72], [4.21, -4.32, 14.79], [6.32, -4.34, 14.74], [-0.02, -0.1, 14.86], [2.13, -0.08, 14.8], [2.1, -2.22, 14.83], [8.47, 1.97, 14.8], [8.42, -0.11, 14.85], [10.51, -0.07, 14.81], [4.2, 4.12, 14.9], [6.33, 4.12, 14.86], [6.33, 2.0, 14.87], [6.31, -2.23, 16.88], [6.34, -4.32, 16.91], [2.12, 2.02, 16.99], [2.1, -0.1, 16.93], [4.22, -0.06, 16.96], [4.22, -2.21, 16.88], [4.23, -4.36, 16.97], [10.56, -0.12, 16.98], [-0.04, -0.06, 16.97], [6.32, 4.12, 16.96], [2.12, -2.22, 16.92], [8.43, 2.01, 16.93], [8.46, -0.08, 16.97], [8.44, -2.21, 16.93], [4.21, 4.12, 17.02], [4.21, 2.03, 17.02], [6.3, 2.0, 16.99], [6.33, -0.1, 16.91], [3.95, 2.94, 10.95]]}, "run_times": ["search for forms and paths on the learned potential PET-MAD, 31 runs (127 to 144 atoms): 2 to 1,705 s each on 8 vCPUs (AMD EPYC, Intel Xeon).", "search for forms and paths on the learned potential PET-MAD, 2 runs (142 to 144 atoms): 1,789 to 6,525 s each on 16 vCPUs (AMD EPYC, Intel Xeon).", "r²SCAN relaxations of forms, paths and saddles in the DFT code, 100 runs (129 to 144 atoms): 147 to 8,966 s each on 8 vCPUs (AMD EPYC, AMD EPYC 9755, Intel Xeon, Intel Xeon 6975P-C).", "r²SCAN single point, with a search for lower electronic states, in the DFT code, 17 runs (129 to 144 atoms): 44 to 71 s each on one H100.", "PBEsol stresses of the perfect crystal, for its lattice, in the DFT code (1 atoms): 4 s on 16 vCPUs (AMD EPYC).", "PBEsol single point, with a search for lower electronic states, in the DFT code, 10 runs (129 to 144 atoms): 17 to 54 s each on one H100.", "RPBE stresses of the perfect crystal, for its lattice, in the DFT code (1 atoms): 5 s on 16 vCPUs (AMD EPYC).", "RPBE single point, with a search for lower electronic states, in the DFT code, 9 runs (142 to 144 atoms): 26 to 42 s each on one H100.", "r²SCAN relaxations of forms, paths and saddles in the DFT code, in which at least one calculation stopped for want of memory, 6 runs: 202 to 3,329 s each on 8 vCPUs (AMD EPYC, Intel Xeon).", "r²SCAN relaxations of forms, paths and saddles in the DFT code, 12 runs (128 to 144 atoms): 172 to 2,503 s each on 16 vCPUs (AMD EPYC, Intel Xeon).", "r²SCAN single point, with a search for lower electronic states, in the DFT code, 8 runs (128 to 144 atoms): 372 to 2,992 s each on 16 vCPUs (AMD EPYC, Intel Xeon, Intel Xeon Platinum 8259CL).", "r²SCAN single point, with a search for lower electronic states, in the DFT code, 2 runs (128 to 129 atoms): 40 to 42 s each on one H200.", "PBEsol single point, with a search for lower electronic states, in the DFT code, 2 runs (128 to 129 atoms): 18 to 19 s each on one H200.", "RPBE single point, with a search for lower electronic states, in the DFT code, 3 runs (128 to 129 atoms): 16 to 21 s each on one H200.", "PBEsol single point, with a search for lower electronic states, in the DFT code (128 atoms): 125 s on 16 vCPUs (AMD EPYC).", "RPBE single point, with a search for lower electronic states, in the DFT code (128 atoms): 130 s on 16 vCPUs (AMD EPYC)."]}